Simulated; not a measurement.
{"series": "Core-level shifts of the host's atoms around a guest on a site of O next to C on a site of O in Hf₀.₅Zr₀.₅O₂ in hafnia's polar orthorhombic form, with Hf and Zr in alternate (001) planes", "what_changes": "the guest and the charge, and with them at times the shape or the kind of site", "about": "These values are gathered from the members' own records, and the series may have further members that aren't given here. A pair of members is compared in the methods that have both. The methods disagree on it if two put it in opposite orders, each by more than any stated margin, and it's otherwise too close to tell if one is within that margin. Signs are counted likewise. A percentage is null where the mean size is within the margin. Agreement between methods doesn't show that they're right.", "quantities": [{"quantity": "the Hf 4f shift of the defect's own Hf, or else of the one whose bonds it changes most, or if our count of bonds finds none, of the one within 5.5 Å that has the largest initial-state shift, against its own site in the perfect crystal (or, if it's on none, the mean of the sites), in eV", "methods_and_checks": ["Each is a ΔSCF shift in VASP, with a whole core hole, on r²SCAN's structure in a cell of 144 sites, and is positive for a higher binding energy. A small v is a vacancy. This method missed its lab check: r²SCAN's shifts of hosts' atoms were a mean 56% off those measured for the same bonds at surfaces, at interfaces and in films, mostly too large at charged defects and too small at neutral ones, and its shifts of guests were 89% off. That of Si–H in silicon had the wrong sign, and no metal's line was checked. In our tests on a few gas molecules, this PAW file for Hf, with its frozen core, made Hf 4f shifts from the HfO₂ molecule's line about 0.3 eV (19%) larger than all-electron ΔSCF's in PySCF."], "members": [{"member": "C_O–C_O(+2)", "note": "The Hf is on or near a site of its own, 2.3 Å from the nearest part of the defect, and has 5 O at 1.96 to 2.16 Å and 2 C at 2.29 to 2.31 Å. The empty site of O is of kind 3 of 4, which has 2 Hf at 2.04 to 2.13 Å and 1 Zr at 2.17 Å in the perfect crystal. The site of O that holds C is of kind 3 of 4, which has 2 Hf at 2.04 to 2.14 Å and 1 Zr at 2.17 Å in the perfect crystal.", "r²SCAN": 0.16, "HSE06": 0.19, "PBEsol": 0.15}, {"member": "C_O–C_O(-2)", "note": "The Hf is on or near a site of its own, 2.1 Å from the nearest part of the defect, and has 5 O at 2.04 to 2.20 Å and 2 C at 2.15 to 2.24 Å. The site of O that holds C is of kind 1 of 4, which has 2 Hf at 2.12 to 2.24 Å and 2 Zr at 2.15 to 2.26 Å in the perfect crystal. The site of O that holds C is of kind 4 of 4, which has 2 Zr at 2.03 to 2.16 Å and 1 Hf at 2.13 Å in the perfect crystal.", "r²SCAN": -1.55, "HSE06": -1.62, "PBEsol": -1.4}], "agreement": {"margin": 0.1, "all methods": {"on_each_member's_sign": {"agree": 2, "disagree": 0}, "on_each_pair's_order": {"agree": 1, "disagree": 0}}, "HSE06 against r²SCAN": {"on_each_member's_sign": {"agree": 2, "disagree": 0}, "on_each_pair's_order": {"agree": 1, "disagree": 0}, "mean_difference": -0.02, "mean_absolute_difference_as_percent_of_the_mean_size": 5.8, "mean_absolute_difference_in_changes_between_members_as_percent_of_their_mean_size": 5.8}, "PBEsol against r²SCAN": {"on_each_member's_sign": {"agree": 2, "disagree": 0}, "on_each_pair's_order": {"agree": 1, "disagree": 0}, "mean_difference": 0.07, "mean_absolute_difference_as_percent_of_the_mean_size": 9.4, "mean_absolute_difference_in_changes_between_members_as_percent_of_their_mean_size": 9.4}}}]}